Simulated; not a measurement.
{"series": "Wet etching by H₂O₂ with NH₃, as an oxidant, with 3 further water molecules: Si–H, with OH or SiH₃ on the centre", "what_changes": "the number of SiH₃ groups on the centre", "about": "These values are gathered from the members' own records, and the series may have further members that aren't given here. A pair of members is compared in the methods that have both. The methods disagree on it if two put it in opposite orders, each by more than any stated margin, and it's otherwise too close to tell if one is within that margin. Signs are counted likewise. A percentage is null where the mean size is within the margin. Agreement between methods doesn't show that they're right.", "quantities": [{"quantity": "the free-energy barrier at 25 °C, in kJ/mol, as the largest rise from the separate reactants, their complex or an intermediate", "methods_and_checks": ["Each cluster is a free molecule, whose name gives the bond that breaks after a dash, or as atoms 1 and 2 of its SMILES, and one step's rate isn't a film's etch rate. The functionals' values are def2-TZVPD single points by PySCF 2.15.1, in SMD water unless another continuum is named, on B3LYP-D4's structures, which a learned potential proposed, and with B3LYP-D4's vibrations. Any CCSD(T) is Psi4 1.11's DLPNO, with MP2's correction to the basis limit and ωB97M-V's solvation. The separate reactants are the cluster alone, and the etchant with its waters, each at 1 mol/L but for water, which is pure. Every method's barrier is along the path whose top is the lowest found by ωB97M-V, though it may start from a minimum beside that path, and every method's highest free energy is on that same path, which needn't be the lowest by the other methods. These calculations missed their check against measurements. ωB97M-V's barriers are 13 kJ/mol (17%) off on average for molecules in water, and order 49 of 53 clearly different pairs rightly, but its differences are about as far off as the measured ones are large. Against films' etch rates it's 27 kJ/mol (30%) off for Si, Ge and their compounds, and 44 (54%) too low for metals' oxides. It orders only 24 of 35 clear pairs of films rightly, and wrongly makes nitride faster than silica in dilute HF, and Ge slower than Si in H₂O₂.", "In our oxidations by peroxides, ωB97M-V is on average 14 kJ/mol (about 12% of the barrier) above CCSD(T) at 100 highest saddles whose O–O is over 1.7 Å, by up to 49, but on average level with it at 292 shorter ones. So a barrier with a long O–O is probably too high, and its choice between two mechanisms with unlike O–O lengths is unreliable.", "The products' complex is the lowest oxidised form that was found, which may lie further steps beyond the last saddle.", "The etchant's parts start together, and the cost of bringing them together from a dilute bath is left out."], "members": [{"member": "Si(OH)₃–H", "note": "Oxidation in several steps. Its zero leaves out the coming together of NH₃ and H₂O₂ from a dilute bath, whose free energy is +3 kJ/mol by ωB97M-V at 1 mol/L, from three waters round each.", "ωB97M-V": 85.9, "PBE0-D3(BJ)": 68.0, "r²SCAN-D4": 39.8, "LC-ωPBE-D3(BJ)": 107.1, "CCSD(T)": 76.7, "ωB97M-V in C-PCM": 86.6}, {"member": "Si(SiH₃)(OH)₂–H", "note": "Oxidation in several steps. Its zero leaves out the coming together of NH₃ and H₂O₂ from a dilute bath, whose free energy is +3 kJ/mol by ωB97M-V at 1 mol/L, from three waters round each.", "ωB97M-V": 76.8, "PBE0-D3(BJ)": 57.4, "LC-ωPBE-D3(BJ)": 96.7, "CCSD(T)": 65.9, "ωB97M-V in C-PCM": 79.7}, {"member": "Si(SiH₃)₂(OH)–H", "note": "Oxidation in several steps. Its zero leaves out the coming together of NH₃ and H₂O₂ from a dilute bath, whose free energy is +3 kJ/mol by ωB97M-V at 1 mol/L, from three waters round each.", "ωB97M-V": 99.9, "PBE0-D3(BJ)": 81.3, "r²SCAN-D4": 47.5, "LC-ωPBE-D3(BJ)": 121.0, "ωB97M-V in C-PCM": 104.1}, {"member": "Si(SiH₃)₃–H", "note": "Oxidation in several steps. Its zero leaves out the coming together of NH₃ and H₂O₂ from a dilute bath, whose free energy is +3 kJ/mol by ωB97M-V at 1 mol/L, from three waters round each.", "ωB97M-V": 128.3, "PBE0-D3(BJ)": 109.4, "r²SCAN-D4": 76.9, "LC-ωPBE-D3(BJ)": 151.4, "ωB97M-V in C-PCM": 129.8}]}, {"quantity": "the path's highest free energy above the separate reactants at 25 °C, in kJ/mol", "methods_and_checks": ["Each cluster is a free molecule, whose name gives the bond that breaks after a dash, or as atoms 1 and 2 of its SMILES, and one step's rate isn't a film's etch rate. The functionals' values are def2-TZVPD single points by PySCF 2.15.1, in SMD water unless another continuum is named, on B3LYP-D4's structures, which a learned potential proposed, and with B3LYP-D4's vibrations. Any CCSD(T) is Psi4 1.11's DLPNO, with MP2's correction to the basis limit and ωB97M-V's solvation. The separate reactants are the cluster alone, and the etchant with its waters, each at 1 mol/L but for water, which is pure. Every method's barrier is along the path whose top is the lowest found by ωB97M-V, though it may start from a minimum beside that path, and every method's highest free energy is on that same path, which needn't be the lowest by the other methods. These calculations missed their check against measurements. ωB97M-V's barriers are 13 kJ/mol (17%) off on average for molecules in water, and order 49 of 53 clearly different pairs rightly, but its differences are about as far off as the measured ones are large. Against films' etch rates it's 27 kJ/mol (30%) off for Si, Ge and their compounds, and 44 (54%) too low for metals' oxides. It orders only 24 of 35 clear pairs of films rightly, and wrongly makes nitride faster than silica in dilute HF, and Ge slower than Si in H₂O₂.", "In our oxidations by peroxides, ωB97M-V is on average 14 kJ/mol (about 12% of the barrier) above CCSD(T) at 100 highest saddles whose O–O is over 1.7 Å, by up to 49, but on average level with it at 292 shorter ones. So a barrier with a long O–O is probably too high, and its choice between two mechanisms with unlike O–O lengths is unreliable.", "The products' complex is the lowest oxidised form that was found, which may lie further steps beyond the last saddle.", "The etchant's parts start together, and the cost of bringing them together from a dilute bath is left out."], "members": [{"member": "Si(OH)₃–H", "ωB97M-V": 85.9, "PBE0-D3(BJ)": 68.0, "r²SCAN-D4": 39.8, "LC-ωPBE-D3(BJ)": 107.1, "CCSD(T)": 76.7, "ωB97M-V in C-PCM": 86.6}, {"member": "Si(SiH₃)(OH)₂–H", "ωB97M-V": 76.8, "PBE0-D3(BJ)": 57.4, "LC-ωPBE-D3(BJ)": 96.7, "CCSD(T)": 65.9, "ωB97M-V in C-PCM": 79.7}, {"member": "Si(SiH₃)₂(OH)–H", "ωB97M-V": 99.9, "PBE0-D3(BJ)": 81.3, "r²SCAN-D4": 47.5, "LC-ωPBE-D3(BJ)": 121.0, "ωB97M-V in C-PCM": 104.1}, {"member": "Si(SiH₃)₃–H", "ωB97M-V": 128.3, "PBE0-D3(BJ)": 109.4, "r²SCAN-D4": 76.9, "LC-ωPBE-D3(BJ)": 151.4, "ωB97M-V in C-PCM": 129.8}]}]}